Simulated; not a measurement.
{"formula": "Ba3Bi(BO3)3", "space_group": "R-3", "property": "Bader charges", "method": {"name": "r²SCAN, with Bader's analysis of the density", "program": "our DFT code", "known_error": "In our tests on over 100 crystals, our DFT code's and VASP's mean charges of an element differed by 0.01 e in the median, and by about 0.3 e at most, in perchlorates, where our DFT code's match a calculation with all the electrons."}, "notes": ["Sites are numbered by element in the order of the structure's list, and are given only where an element's atoms differ by 0.05 e or more.", "A Bader charge is not an oxidation state: in a salt it's usually smaller, and in an alloy it also counts how the atoms share the space.", "Our own script averages the atoms' charges, and gives any maximum of the density on a bond between two like atoms of a non-metal or metalloid to those atoms.", "The values leave out spin–orbit coupling.", "The remaining notes are on the crystal's structure and ground state.", "With spin–orbit coupling a gap in r²SCAN is usually too narrow, so it needn't be nearer the real one than the gap without."], "structure": {"cell": {"a": 12.983, "c": 9.657}, "sites": [["Ba", "18f", 0.0394, 0.4667, 0.3074], ["Bi", "3a", 0, 0, 0], ["Bi", "3b", 0, 0, 0.5], ["B", "18f", 0.0576, 0.1968, 0.2381], ["O", "18f", 0.0058, 0.2569, 0.1839], ["O", "18f", 0.0386, 0.879, 0.1554], ["O", "18f", 0.0535, 0.1775, 0.3804]], "relaxed_in": "r²SCAN", "starting_structure": "a guess, made by putting other elements into another crystal's structure, and relaxing or resizing it with learned potentials"}, "values": {"mean_charges_e": {"Ba": 1.63, "Bi": 2.0, "B": 2.39, "O": -1.56}, "charges_of_unlike_sites_e": {"Bi1": 2.03, "Bi2": 1.97, "O1": -1.6, "O2": -1.55, "O3": -1.54}, "mean_basin_volumes_Å3": {"Ba": 23.7, "Bi": 17.8, "B": 1.6, "O": 15.7}}, "ground_state": {"method": "r²SCAN", "program": "our DFT code", "energy_above_hull_meV_per_atom": 0, "magnetic_order": "none"}, "notes_on_the_results": {"notes": ["The remaining notes are on the crystal's structure and ground state.", "Without spin–orbit coupling, a wide gap in r²SCAN of an oxide of Bi is typically within about 10% of the measured edge of absorption."]}, "run_times": {"this_property": ["Our DFT code, r²SCAN single point with Bader charges (32 atoms, 100 k-points): 29 s on 16 vCPUs (AMD EPYC)."]}}